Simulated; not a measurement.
{"title": "Diffusion of O through β-Ta, as an interstitial", "series": ["Light impurities in β-Ta, between the sites", "O in elemental metals, between the sites"], "method": "Plane-wave PAW DFT in VASP 6.6.1, in a neutral periodic cell of the ideal crystal, of fixed size, with no spin–orbit coupling. The supercells have no spin, though PBEsol tested the guest's main structures for a moment. The learned potentials PET-OMat-S 1.0 and PET-MAD-S 1.6 proposed structures and shaped the optimiser's steps, and give none of the values. r²SCAN relaxed them with quicker settings: a coarse 2×2×2 k-mesh, a smearing of 0.2 eV, a cutoff of 400 eV, and softer PAW datasets, some with fewer semicore shells. Those also gave the guest's force constants, by central differences with the host held still. Its final energies are single points at 500 eV, with the recommended or harder datasets, on a 4×4×4 mesh in the coarse mesh's density (Harris's energy), extrapolated from a smearing of 0.1 eV to none. For those each structure was given any symmetry that it had within 0.1 Å, and stretched to those datasets' lattice, which was relaxed at 800 eV. r²SCAN+rVV10, PBEsol and RPBE gave single points at those structures on the coarse mesh, stretched to each one's own lattice (for r²SCAN+rVV10 only to first order, by the pressure), and take r²SCAN's correction for the mesh and its force constants. Each relaxed its own gases and elements.", "search": "Between them the potentials found 25 forms and tried 123 paths. r²SCAN's runs on those that could matter numbered 48 for single points, 1 for relaxations and 10 for searches for saddles. Each new saddle that converged was followed down to its ends. Twenty random cases were searched again, harder and from another seed but with the same potentials. They gave no path that was over 0.02 eV (1%) lower. The guest may push out a host atom that stays near, but the crystal has no other defect. In a real film, grain boundaries are often much faster than the lattice.", "definitions": "A migration barrier is the highest saddle of the lowest path found on which the guest can travel without end in those directions, over its lowest form. Directions are on the conventional cell's three axes. The diffusivity is a lone interstitial's, from harmonic transition-state theory for each hop found, summed over the crystal's network of them. It counts only the guest's own vibrations, and leaves out the host's, tunnelling, recrossing, expansion, melting and changes of phase. The theory fails where a barrier is under a few kT, and an error of 0.1 eV is 0.75 decades at 400 °C. The activation energy and D₀ are those of the tangent to ln D against 1/kT. The permeability is the interstitials' steady flux times a film's thickness, with 1 bar of each named gas on one side and no guest on the other. It assumes a dilute solution, surfaces in equilibrium with the gases, and that no compound of the guest forms, so under a reactive gas it's only a coefficient, to be scaled down to the guest's real activity. A relaxation volume is the defect's swelling of the crystal at a fixed shape: the rise in the cell's pressure times its volume, over the bulk modulus for an even scaling of the perfect crystal. A free crystal's can differ much where the crystal is anisotropic or its atoms shift under pressure, and a small one even in sign. The strain energy is roughly what the even swelling would release, and hasn't been taken off.", "known_errors": "The main method was set against measurements of B, C, N or O in metals, few of which are the metals of chips: 17 activation energies were off by 11% on average (0.16 eV, at worst 0.59, and 8 too high), and their changes between hosts by 43%, with the right sign in 26 of the 27 large ones; 14 diffusivities were off by 1.3 decades on average (at worst 2.8, and 2 too high). That missed our marks for the diffusivities. Any other quantity here is unchecked. In tests, a still finer mesh moved barriers by up to 0.04 eV (3%) in eight cases, harder datasets at 600 eV by up to 0.01 eV (1%) in six, and a self-consistent density by as much in five. The fine mesh's own correction can be 0.2 eV (about 10%), so the path that the coarse one chose may not be quite the lowest. The cell's size wasn't tested. Relaxation volumes come from the coarse mesh, and were up to 12% off for five interstitials, and probably about 20% for copper's vacancy, though one doubtful test gave 50%. A hop that seemed to lie well under the highest had only one single point, which can miss its top.", "host": {"name": "β-Ta", "structure": "σ type (the β phase)", "space_group": "P4_2/mnm (136)", "r²SCAN lattice constants, Å": [10.221, 10.221, 5.308], "r²SCAN bulk modulus, under a uniform stretch with no relaxation, GPa": 206, "supercell": "120 sites, about 14 Å or more from their images"}, "traps": "In r²SCAN, a vacancy binds this guest by 0.61 eV. Such traps lower the effective diffusivity, but not the steady permeation by interstitials.", "values": {"migration barrier along [0 0 1], eV": {"static": {"r²SCAN": 1.11, "r²SCAN+rVV10": 1.11, "PBEsol": 1.07, "RPBE": 1.03}, "with zero-point energies": {"r²SCAN": 1.07, "r²SCAN+rVV10": 1.07, "PBEsol": 1.03, "RPBE": 0.99}}, "migration barrier in all three dimensions, eV": {"static": {"r²SCAN": 1.33, "r²SCAN+rVV10": 1.34, "PBEsol": 1.35, "RPBE": 1.23}, "with zero-point energies": {"r²SCAN": 1.29, "r²SCAN+rVV10": 1.3, "PBEsol": 1.31, "RPBE": 1.2}}, "agreement": "r²SCAN, r²SCAN+rVV10, PBEsol and RPBE put the lowest static barrier from 1.03 to 1.11 eV, a spread of 7% of r²SCAN's value.", "diffusivity in the fastest direction": {"direction, in r²SCAN at 400 °C": "along [0 0 1]", "log₁₀ D, with D in m²/s": {"100 °C": {"r²SCAN": -20.8, "r²SCAN+rVV10": -20.8, "PBEsol": -20.1, "RPBE": -19.5}, "400 °C": {"r²SCAN": -14.3, "r²SCAN+rVV10": -14.3, "PBEsol": -13.8, "RPBE": -13.5}, "800 °C": {"r²SCAN": -11.3, "r²SCAN+rVV10": -11.3, "PBEsol": -11.0, "RPBE": -10.8}}, "activation energy at 400 °C, eV": {"r²SCAN": 1.07, "r²SCAN+rVV10": 1.07, "PBEsol": 1.03, "RPBE": 0.98}, "log₁₀ D₀ at 400 °C, with D₀ in m²/s": {"r²SCAN": -6.3, "r²SCAN+rVV10": -6.3, "PBEsol": -6.1, "RPBE": -6.2}}, "diffusivity in the slowest direction": {"direction, in r²SCAN at 400 °C": "within the (0 0 1) plane", "log₁₀ D, with D in m²/s": {"100 °C": {"r²SCAN": -23.4, "r²SCAN+rVV10": -23.5, "PBEsol": -23.7, "RPBE": -22.1}, "400 °C": {"r²SCAN": -15.4, "r²SCAN+rVV10": -15.5, "PBEsol": -15.6, "RPBE": -14.7}, "800 °C": {"r²SCAN": -11.8, "r²SCAN+rVV10": -11.8, "PBEsol": -11.9, "RPBE": -11.3}}, "activation energy at 400 °C, eV": {"r²SCAN": 1.32, "r²SCAN+rVV10": 1.33, "PBEsol": 1.34, "RPBE": 1.23}, "log₁₀ D₀ at 400 °C, with D₀ in m²/s": {"r²SCAN": -5.6, "r²SCAN+rVV10": -5.6, "PBEsol": -5.5, "RPBE": -5.6}}, "log₁₀ of the permeability in the fastest direction, in atoms m⁻¹ s⁻¹": {"under O₂": {"100 °C": {"r²SCAN": 54.4, "r²SCAN+rVV10": 55.9, "PBEsol": 53.1, "RPBE": 45.4}, "400 °C": {"r²SCAN": 37.9, "r²SCAN+rVV10": 38.7, "PBEsol": 37.3, "RPBE": 33.0}, "800 °C": {"r²SCAN": 30.3, "r²SCAN+rVV10": 30.8, "PBEsol": 30.0, "RPBE": 27.2}}, "under H₂O and H₂": {"100 °C": {"r²SCAN": 26.1, "r²SCAN+rVV10": 27.6, "PBEsol": 22.8, "RPBE": 18.7}, "400 °C": {"r²SCAN": 23.4, "r²SCAN+rVV10": 24.2, "PBEsol": 21.6, "RPBE": 19.3}, "800 °C": {"r²SCAN": 22.3, "r²SCAN+rVV10": 22.8, "PBEsol": 21.2, "RPBE": 19.7}}}}, "the lowest form, in r²SCAN": {"form": "The guest lies 1.85 Å from the nearest site, which is one of Ta.", "guest's nearest atoms' distances, Å": {"Ta": [2.05, 2.07, 2.08, 2.16, 2.16]}, "guest's Bader charge, e": -1.38, "guest's Bader volume, Å³": 8.7, "quanta of the guest's vibrations, meV": [58, 64, 67], "relaxation volume, Å³": 7.5, "strain energy of the fixed cell, eV": 0.02, "atoms around the guest (x y z from it, Å)": "Ta -1.00 1.79 0.03; Ta -0.46 -1.35 -1.51; Ta 1.39 -0.29 1.53; Ta -1.48 -0.91 1.28; Ta 1.56 0.81 -1.25; Ta 2.23 -2.01 -1.41; Ta -1.01 1.73 -2.67; Ta 0.61 -2.95 1.43; Ta -0.96 1.73 2.70"}, "the highest saddle for travel along [0 0 1], in r²SCAN": {"on a hop in which": "the guest moves 1.91 Å", "form": "The guest lies 1.61 Å from the nearest site, which is one of Ta.", "guest's nearest atoms' distances, Å": {"Ta": [1.97, 1.99, 2.39, 2.39, 2.41, 2.55]}, "guest's Bader charge, e": -1.34, "guest's Bader volume, Å³": 9.3, "quanta of the guest's vibrations across the path, meV": [21, 91], "relaxation volume, Å³": 7.0, "strain energy of the fixed cell, eV": 0.01, "atoms around the guest (x y z from it, Å)": "Ta -1.34 1.21 -0.79; Ta 1.41 -1.12 0.84; Ta 1.13 -0.92 -1.89; Ta -1.32 -0.10 1.99; Ta 1.66 1.66 -0.56; Ta -1.79 -1.70 -0.63; Ta 0.63 2.06 2.16; Ta -0.69 -2.79 2.09"}, "the highest saddle for travel in all three dimensions, in r²SCAN": {"on a hop in which": "the guest moves 1.93 Å", "form": "The guest lies 1.48 Å from the nearest site, which is one of Ta.", "guest's nearest atoms' distances, Å": {"Ta": [1.95, 1.99, 2.24, 2.51, 2.52]}, "guest's Bader charge, e": -1.33, "guest's Bader volume, Å³": 9.4, "quanta of the guest's vibrations across the path, meV": [28, 93], "relaxation volume, Å³": 8.4, "strain energy of the fixed cell, eV": 0.02, "atoms around the guest (x y z from it, Å)": "Ta 0.28 0.89 1.71; Ta -0.23 -1.13 -1.62; Ta 0.52 1.73 -1.32; Ta 0.90 -1.94 1.31; Ta -1.76 -1.28 1.28; Ta -2.37 1.28 0.01; Ta 2.83 -0.12 0.02; Ta -2.92 -1.69 -1.41"}, "path": {"about": "These hops can be repeated without end, with any steps between forms that differ by under 0.35 Å, which are taken to have no barrier and aren't listed. Energies here are r²SCAN's with the quicker settings, which can be 0.1 eV or more off, over form A, which is the lowest. A form with no energy wasn't fully relaxed in DFT, and its shape may be a learned potential's.", "forms": {"A": {"energy, eV": 0.0, "form": "The guest lies 1.85 Å from the nearest site, which is one of Ta.", "guest's nearest atoms' distances, Å": {"Ta": [2.05, 2.07, 2.08, 2.16, 2.16]}}, "B": {"energy, eV": null, "form": "The guest lies 1.76 Å from the nearest site, which is one of Ta.", "guest's nearest atoms' distances, Å": {"Ta": [2.04, 2.05, 2.09, 2.32, 2.36]}}, "C": {"energy, eV": null, "form": "The guest lies 1.71 Å from the nearest site, which is one of Ta.", "guest's nearest atoms' distances, Å": {"Ta": [2.02, 2.03, 2.23, 2.24]}}, "D": {"energy, eV": null, "form": "The guest lies 1.76 Å from the nearest site, which is one of Ta.", "guest's nearest atoms' distances, Å": {"Ta": [2.04, 2.05, 2.05, 2.28, 2.32]}}, "E": {"energy, eV": null, "form": "The guest lies 1.75 Å from the nearest site, which is one of Ta.", "guest's nearest atoms' distances, Å": {"Ta": [2.07, 2.07, 2.08, 2.3, 2.35]}}}, "hops": [{"from": "A", "to": "B", "in which": "the guest moves 1.96 Å", "top, eV": 0.99}, {"from": "C", "to": "C", "in which": "the guest moves 2.04 Å", "top, eV": 1.04}, {"from": "B", "to": "A", "in which": "the guest moves 1.96 Å", "top, eV": 0.99}, {"from": "A", "to": "D", "in which": "the guest moves 1.91 Å", "top, eV": 1.08}, {"from": "D", "to": "E", "in which": "the guest moves 1.41 Å", "top, eV": 0.85}, {"from": "E", "to": "E", "in which": "the guest moves 1.01 Å", "top, eV": 0.96}, {"from": "E", "to": "D", "in which": "the guest moves 1.41 Å", "top, eV": 0.85}, {"from": "D", "to": "A", "in which": "the guest moves 1.91 Å", "top, eV": 1.08}]}, "run_times": ["a perfect crystal, relaxed in r²SCAN in VASP, 3 runs (1 to 30 atoms): 60 to 4,807 s each on 32 vCPUs (AMD EPYC).", "a perfect crystal, relaxed in PBEsol in VASP, 2 runs (1 to 30 atoms): 65 to 2,966 s each on 32 vCPUs (AMD EPYC, Intel Xeon).", "a perfect crystal, relaxed in RPBE in VASP, 2 runs (1 to 30 atoms): 53 to 4,966 s each on 32 vCPUs (AMD EPYC, Intel Xeon).", "a perfect crystal, relaxed in r²SCAN+rVV10 in VASP, 2 runs (1 to 30 atoms): 73 to 3,848 s each on 32 vCPUs (AMD EPYC).", "a reference gas, relaxed in r²SCAN in VASP, with its vibrations, 3 runs (2 to 3 atoms): 197 to 478 s each on 16 vCPUs (AMD EPYC).", "a reference gas, relaxed in PBEsol in VASP, with its vibrations, 3 runs (2 to 3 atoms): 195 to 297 s each on 16 vCPUs (AMD EPYC, Intel Xeon).", "a reference gas, relaxed in RPBE in VASP, with its vibrations, 3 runs (2 to 3 atoms): 90 to 297 s each on 16 vCPUs (AMD EPYC, Intel Xeon).", "a reference gas, relaxed in r²SCAN+rVV10 in VASP, with its vibrations, 3 runs (2 to 3 atoms): 550 to 1,077 s each on 16 vCPUs (AMD EPYC).", "single points in r²SCAN and r²SCAN+rVV10 in VASP, with Bader charges by critic2, and r²SCAN's levels on the fine mesh, 8 runs (120 to 121 atoms): 7,061 to 16,848 s each on 32 vCPUs (AMD EPYC, Intel Xeon).", "a PBEsol single point in VASP, on the coarse mesh, 8 runs (120 to 121 atoms): 1,255 to 2,344 s each on 16 vCPUs (AMD EPYC, Intel Xeon).", "a RPBE single point in VASP, on the coarse mesh, 8 runs (120 to 121 atoms): 1,374 to 2,533 s each on 16 vCPUs (AMD EPYC, Intel Xeon).", "a search for forms and paths with the learned potential PET-OMat-S 1.0, which only proposes structures (121 atoms): 734 s on 8 vCPUs (AMD EPYC).", "a search for forms and paths with the learned potential PET-MAD-S 1.6, which only proposes structures (121 atoms): 1,123 s on 8 vCPUs (AMD EPYC).", "the choice of the next runs, with any further paths from the learned potential PET-OMat-S 1.0, 9 runs: 2 to 7 s each on 4 vCPUs (AMD EPYC, Intel Xeon).", "a r²SCAN single point in VASP, to screen a proposed structure, 48 runs (121 atoms): 1,066 to 3,201 s each on 16 vCPUs (AMD EPYC, Intel Xeon).", "a r²SCAN relaxation in VASP, with the guest's force constants (121 atoms): 5,399 s on 32 vCPUs (AMD EPYC).", "a r²SCAN search for a saddle in VASP, with the guest's force constants and a descent to its ends, 9 runs (121 atoms): 3,314 to 24,080 s each on 32 vCPUs (AMD EPYC, Intel Xeon).", "a search for a saddle in VASP, with no result as it passed its time limit: 69,004 s on 32 vCPUs (AMD EPYC).", "PBEsol single points in VASP, with and without spin, 2 runs (121 atoms): 2,789 to 3,890 s each on 16 vCPUs (Intel Xeon)."]}